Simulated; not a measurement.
{"film": "amorphous In–Ga–Zn oxide (In:Ga:Zn = 1:4:1)", "defect": "one F in place of an O", "series": "F atoms in place of O in amorphous In–Ga–Zn oxide (In:Ga:Zn = 1:4:1), from site to site", "method": "Plane-wave PAW DFT in our DFT code, at the one k-point (¼, ¼, ¼) and at the film's own fixed lattice. r²SCAN found the structures, with the middle of a smooth cutoff at 330 eV in the searches and then at 540 eV. HSE06, DD-PBE0 and HISS are single points at those structures, at 510 eV. DD-PBE0 has 1/ε∞ = 0.294 of exact exchange, by the film's calculated ε∞, and HISS is a double range-separated hybrid. An even number of electrons was relaxed without spin, and then tested for a lower magnetic state in r²SCAN, but not in the hybrids. \"HSE06, relaxed\" is no single point, but has each structure converged again in HSE06. At each charge DFT relaxed starting structures about the site. Where a first round of those gave a form of the wanted sort, with an even number of electrons, a learned potential proposed more. The lowest form of that sort was taken, which needn't be the lowest in the cell. Where hops were searched, it then settled, step by step, into any lower minimum that it reaches with its charge kept, either over less than 0.2 eV or, if that minimum is no hop away, by a way no higher than its lowest hop. The film wasn't annealed about it. At +1 it's the ion F⁻ at the chosen O's site, or within 2.5 Å of it. At −1, r²SCAN searched for a form that traps two further electrons on metals, of which one lies within 4.2 Å of that site or of the ion. Where there is none, or the level (+1/−1) lies over the conduction edge, it's a shallow donor as far as this search shows, and any such trap is at most metastable. Its starts had the ion at or beside its site, so that form and level are for an ion that has had no time to diffuse away. Parting into a neutral vacancy and a distant ion is often lower, and is estimated apart, where both were calculated. That adds the vacancy's formation energy to that of the added ion that is its cell's lowest in r²SCAN, with no interaction or barrier. Charge 0 wasn't searched, since all three traps of one electron that we tested gave it to the band in a larger cell. A hop moves the defect by over 1.5 Å, or changes which anions are bonded to each other. It keeps its charge all the way, and in r²SCAN has a barrier back of at least 0.15 eV. Ways on which the charge leaves for a band weren't aimed at, and don't count. A move of under 2.5 Å counts only if the ion both loses a metal and gains one. Changing places with an O was hardly searched. A hop may only cross the void that it's in, and leaving that can take several times as much, so the lowest doesn't show how mobile it is. Its hops were aimed at places between the film's atoms. Most leave its own site vacant, though an O may move in. Those by way of a second vacancy, which may be far lower, weren't searched. A hop's barrier is r²SCAN's highest saddle over the start, with no zero-point energy or correction for images. Where it has several, those within 0.1 eV of that one were tested too, and some lower ones, as where its prefactor is large. Its rate adds the waiting time over any of them that lengthens the wait by a quarter or more in some method. An untested one may still be the slowest. A rate is along that one way, and counts no time in any minimum but the start. A hop's end may fall further. A single hop may be undone, so these aren't the activation energies of diffusion. Climbing-image nudged elastic bands (NEBs) ran towards the likeliest neighbouring minima. A saddle was sought at each hump, and any that converged was relaxed down both sides, until saddles, or NEBs with no hump, joined the two ends, or a few rounds had run. The lowest hops found are given, with each sort of end in turn. Rates are from harmonic transition-state theory with quantum modes and no thermal expansion, times Skodje and Truhlar's tunnelling factor for a parabolic barrier. A prefactor is one saddle's rate divided by exp(−barrier/kT), so it includes the zero-point energy, which the barrier leaves out. Every method's rate has r²SCAN's prefactor, in which any other mode within 15 cm⁻¹ of zero counts as 15. The modes are the whole cell's, at the lower cutoff. Structures and charges are r²SCAN's. A way that was still unjoined after a few rounds of NEBs was dropped, unless those put it under every joined hop, in which case more were run. In, Ga and Zn count as bonded to O, F or N within 2.65, 2.35 and 2.5 Å, and to Cl within 0.35 more. Two anions are bonded within 2.1 Å, or 2.3 with Cl. A metal's count of O leaves out an added O₂. Its bond to O is broken or made if it passes that length by 0.15 Å on both sides.", "film's_making": "The film is modelled by 8 cubic, periodic and stoichiometric cells of 174 atoms, with no surface and no hydrogen of their own. A learned potential cooled each from a melt, at 10 K/ps from 1,900 to 700 K, at no pressure. r²SCAN relaxed the cells to zero pressure, though a cube keeps a shear stress of about 1 GPa, and aged them: it put a vacancy (neutral, and +2) or a proton at each O, or a hydride beside each metal atom, relaxed, undid that and relaxed again, and kept any form that was over 0.04 eV lower with no O–O or metal–metal bond. A wider search can still find lower ones. A sputtered or ALD film isn't made so, and its structure may differ.", "known_errors": "At 14 sites of seven such defects in two compositions, r²SCAN's search was repeated with about twice the starts and paths. Two, of F and Cl in an O's place, found lower starts and hadn't ended. Of the others' 14 lowest barriers, eight stayed within 0.05 eV, and six fell, by 3 to 23%, so a lower hop is often missed. Converged again in cells four times as large, in r²SCAN at the lower cutoff, 13 barriers moved by 0.06 eV (root mean square; 4% of their mean), and one of them by about 20%. Another, which moves 26 atoms, didn't converge there. At the same structures, 94 r²SCAN barriers, none of them O₂'s, differed in VASP by 0.05 eV (root mean square; 4% of their mean), and the oxide ion's by 9%. Against the RPA at the same structures, 131 barriers of F, Cl, N₂ and the oxide ion differed by 8% in r²SCAN, 4% in HSE06, 5% in DD-PBE0 and 14% in HISS (root mean squares, over their mean of 1.3 eV). These defects' prefactors weren't tested, and nor was the harmonic approximation.", "lab_check": "We know of no measured barrier or rate that is surely this defect's, so these values are unchecked.", "cell": {"atoms": "In12 Ga48 Zn12 O102", "side_Å": 12.87, "film's_density_g/cm³": 5.53}, "site": "cell 4, site 108 (Ga3), an O that was chosen at random, apart from its cell's others", "charges": [{"charge": "+1", "start": {"it_is": "a fluoride ion", "its_anions": [{"atom": "F", "its_metals_(and_how_many_O_each_has)": "Ga at 1.99 Å (4 O), Ga at 2.15 Å (4 O), Zn at 2.32 Å (4 O)", "Bader_charge_e": -0.81}]}, "search": "40 relaxations at neighbouring places, 27 NEBs and 32 saddles, some of which may be the same", "hops": [{"hop": "F moves to another place", "its_move_Å": 3.15, "its_metals": {"kept": "none", "lost": "Ga2Zn", "gained": "Ga2Zn"}, "from_its_site_at_the_start_and_the_end_Å": [0.4, 3.2], "an_O_ends_within_1_Å_of_where_it_was": false, "saddles_on_the_way": 3, "film's_change": {"furthest_move": "F by 3.15 Å", "move_over_0.5_Å": "1 F, 4 O, 1 Ga and 1 Zn", "bonds_broken": "2 Ga–O and 1 Zn–O", "bonds_made": "1 In–O, 3 Ga–O and 1 Zn–O"}, "saddle": {"its_unstable_mode_moves_most": "F", "its_anions": [{"atom": "F", "its_metals_(and_how_many_O_each_has)": "Ga at 1.89 Å (4 O), Zn at 2.16 Å (4 O)", "Bader_charge_e": -0.8}], "atoms_within_3.5_Å_of_the_moving_F_xyz": "F 0.00 0.00 0.00; Ga 1.84 0.41 -0.14; Zn -1.11 1.85 -0.06; Ga -1.84 -1.03 1.10; O 0.86 2.19 -0.53; O -1.05 -2.26 -0.06; O 2.09 -1.38 0.60; Ga 0.56 -2.39 0.83; O -2.47 0.63 0.61; O -0.38 -1.47 2.22; O 2.60 0.06 -1.74; O 2.71 1.58 1.05; Zn -0.40 -1.28 -3.11; Ga 0.46 2.40 -2.34; O -0.13 0.61 -3.36", "imaginary_wavenumber_cm⁻¹": 71}, "end": {"it_is": "a fluoride ion", "its_anions": [{"atom": "F", "its_metals_(and_how_many_O_each_has)": "Ga at 2.02 Å (4 O), Zn at 2.14 Å (4 O), Ga at 2.23 Å (4 O)", "Bader_charge_e": -0.81}]}, "end_over_the_start_eV": {"r²SCAN": 0.68, "HSE06": 0.68, "DD-PBE0": 0.68, "HISS": 0.71, "HSE06, relaxed": 0.68}, "barrier_eV": {"r²SCAN": 0.86, "HSE06": 0.85, "DD-PBE0": 0.86, "HISS": 0.93, "HSE06, relaxed": 0.85}, "barrier's_range_across_methods": {"eV": 0.08, "percent_of_their_mean": 9}, "zero-point_change_eV": 0.02, "rates": {"100 °C": {"prefactor_THz": 0.26, "log10_of_the_rate_per_second": {"r²SCAN": -0.2, "HSE06": -0.1, "DD-PBE0": -0.2, "HISS": -1.2, "HSE06, relaxed": -0.1}, "range_in_decades": 1.1}, "250 °C": {"prefactor_THz": 0.28, "log10_of_the_rate_per_second": {"r²SCAN": 3.2, "HSE06": 3.2, "DD-PBE0": 3.2, "HISS": 2.5, "HSE06, relaxed": 3.2}, "range_in_decades": 0.8}, "400 °C": {"prefactor_THz": 0.29, "log10_of_the_rate_per_second": {"r²SCAN": 5.0, "HSE06": 5.1, "DD-PBE0": 5.0, "HISS": 4.5, "HSE06, relaxed": 5.1}, "range_in_decades": 0.6}}}], "barriers_of_the_other_hops_that_were_found,_in_r²SCAN_at_the_lower_cutoff_eV": [2.08, 2.11, 2.13, 2.14, 2.53, 2.94], "notes": ["While its hops were searched, it settled 0.26 eV under the first search's lowest form, in r²SCAN, and they start from there."]}], "note_on_the_runs": "A run of rough relaxations has up to four, with the time of all and the steps of the longest.", "run_times": ["rough r²SCAN relaxations of a search, in our DFT code, 11 runs (174 atoms): 491 to 1,656 s each on 4 vCPUs (AMD EPYC, AMD EPYC 9755, Intel Xeon).", "rough r²SCAN bands, with their saddles and descents, in our DFT code, 27 runs (174 atoms): 582 to 5,967 s each on 4 vCPUs (AMD EPYC, AMD EPYC 9755, Intel Xeon).", "r²SCAN saddle search and single point, in our DFT code (174 atoms): 402 s on 8 vCPUs (Intel Xeon).", "single points in HSE06, DD-PBE0, HISS, with the search for lower states, in our DFT code, 2 runs (174 atoms): 42 to 47 s each on one H100.", "HSE06 saddle search and single point, in our DFT code (174 atoms): 27 s on one H100.", "r²SCAN relaxation and single point, in our DFT code (174 atoms): 309 s on 8 vCPUs (AMD EPYC 9755).", "HSE06 relaxation and single point, in our DFT code (174 atoms): 25 s on one H100.", "the whole cell's rough r²SCAN force constants, by finite differences, in our DFT code, 2 runs (174 atoms): 219 to 233 s each on one H100."]}